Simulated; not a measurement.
{"formula": "Nb3Ru2", "space_group": "P4/mmm", "property": "magnetic ground state among collinear orders", "method": {"name": "r²SCAN", "program": "dft", "known_error": "On metals with no moment on V to Ni or in an f shell in our tests, it told rightly whether a magnet has a net moment or is an antiferromagnet in 4 of 7, gave moments to 7 of 18 that have no magnetic order, and made weak magnets' moments several times too large. Its competing phases and elements may have used any of our builds. Put on one zero, their energies agreed within 0.13 meV per atom in nine of ten, but about one magnetic run in fifty ended in another state."}, "notes": ["The moments are spins alone, and a site's is that within a sphere whose radius is about 0.4 of its atom's shortest bond.", "A label such as Nb1 counts that element's sites, in the structure's order."], "caution": "Some of these results are doubtful; see the notes after them.", "structure": {"cell": {"a": 3.21, "c": 15.743}, "sites": [["Nb", "1a", 0, 0, 0], ["Nb", "1d", 0.5, 0.5, 0.5], ["Nb", "2g", 0, 0, 0.1959], ["Nb", "2g", 0, 0, 0.3968], ["Ru", "2h", 0.5, 0.5, 0.0976], ["Ru", "2h", 0.5, 0.5, 0.292]], "relaxed_in": "r²SCAN", "starting_structure": "a guess, made by putting other elements into another crystal's structure, and relaxing or resizing it with learned potentials"}, "values": {"magnetic_order": "antiferromagnetic", "kind_of_order_is_decided_in_this_method": false, "net_moment_μB_per_formula_unit": 0.0, "site_moments_μB": {"Nb1": [0.05, -0.05], "Nb3": [0.03, -0.03], "Ru1": [0.38, -0.38], "Ru2": [0.05, -0.05]}, "list_of_orders": [{"order": "the ground state's order (spins opposed in none of the Ru1–Ru1 pairs at 3.07 Å and all at 12.67 Å)", "energy_meV_per_magnetic_atom": -1.7}, {"order": "parallel spins", "energy_meV_per_magnetic_atom": 0}, {"order": "spins opposed in all of the Ru1–Ru1 pairs at 3.07 Å and all at 12.67 Å", "energy_meV_per_magnetic_atom": 2.4}, {"order": "spins opposed in all of the Ru1–Ru1 pairs at 3.07 Å and none at 12.67 Å", "energy_meV_per_magnetic_atom": 3.1}]}, "ground_state": {"method": "r²SCAN", "program": "dft", "energy_above_hull_meV_per_atom": 74}, "notes_on_the_results": {"notes": ["By their coarse meshes of k-points, the list's energies can be several meV off.", "Another structure of this formula, one built by analogy with a form of Nb₃Os₂, in space group Cmm2, lies 34 meV per atom below the crystal.", "The magnetic order is undecided, since the lowest states are too close to rank with confidence. One of them has a net moment of 0.4 μB per formula unit, and the values are for another. Spins are parallel out to 11.97 Å, and opposed in all of the Ru1–Ru1 pairs at 12.67 Å and in none at 12.84 Å. The spins form (001) layers 3.1 to 12.7 Å apart, two up and two down. DFT often gives a metal weak moments that the real one lacks, so this one's may not be real.", "This is the lowest state found from 14 collinear starts. The list's distances and energies, per magnetic atom, are from rougher runs with fewer k-points, on the structure relaxed from parallel spins. With the full k-points, and relaxed only where that promised a gain, this state lies 1.0 meV per magnetic atom below parallel spins. Relaxing this order promised next to no gain, so its structure is the one to which the parallel start relaxed. The list leaves out the state without moments, which lies at +11.8. The atoms that count as magnetic here are half of the Ru.", "The ground state leaves out spin–orbit coupling, which is strong on Ru, and can change or remove the moments, and with them the order and any gap."]}}